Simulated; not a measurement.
{"material": "Im-3m Mo(110) on P2₁/c SrBiO₃(10-1)", "family": "metals on semiconductors and insulators", "design": {"substrate": "SrBiO3", "film": "Mo", "fit": 1}, "method": "One abrupt interface between two stoichiometric slabs in vacuum, at 0 K, with the film strained to the substrate. Indices are on the axes of each space group's standard setting. Each crystal was relaxed beforehand in r²SCAN+rVV10 in VASP. The learned potential PET-MAD ranked its faces and endings, and with D3 chose the arrangement, and but for magnetic metals and some other magnets set the film's thinning and inner displacements and each slab's far face, which DFT holds as they are. r²SCAN+rVV10 in our DFT code (PAW, 480 eV, dipole correction) relaxed up to 6 Å on each side of the interface, and the same atoms of each slab alone, for up to three pairs of endings. The values are those of the pair with the highest work of separation less the cost of its two cuts, which is the potential's less what the bare slabs gain in DFT. Band edges are those of the unstrained bulk crystals in HSE06, plus any spin–orbit shift from r²SCAN in VASP, lined up by the atoms' potentials in each slab's middle, and followed to the interface along any field there.", "check_against_measurements": {"summary": "The barriers were compared with published measurements on 249 pairs, whatever face was measured and with a pair's two barriers related by its measured gap, and were 0.45 eV off for electrons and 0.53 for holes (root mean square), with the largest misses on wide gaps. Their differences between two substrates under one metal beat predicting none, though for electrons only narrowly without the gaps of over 5 eV, but those between two metals on one substrate didn't: they were 0.44 eV off against 0.38, though 70% of those measured at 0.2 eV or more had the right sign. The works were compared with those of 62 pairs, mostly from liquid drops on ceramics or glass and then raised by 28% (the median by which the solid metals' calculated surface energies exceed their liquids' measured surface tensions), and were 0.76 J/m² too high on average, most of all on nitrides, SiC and diamond, and their differences were worse than predicting none (1.04 against 0.54 J/m²). The dipole is unchecked. Where two metals' barriers were calculated to differ by 0.65 eV or more, the measured difference was typically a third of that, so a ranking of metals is the calculation's, and may not hold in real contacts. The 25 electron barriers that were calculated at 0.6 eV or less, with 1.5 eV or more for holes, were 0.5 eV too low on average. About a fifth of the library was added after this comparison: most of its magnets, ordered alloys and semimetals, every crystal of over 24 atoms, and those with Pr, Nd or a noble gas. Eleven electron barriers with those metals, seven of them Cr's, were then 0.77 eV off, or 0.43 without Cr on BN, which was 2.2 eV too low. Three more were stopped unfinished.", "properties": {"electron barrier": {"bar": "missed, with an error in a change of substrate of 0.63 eV, against a bar of 0.40 and 1.31 for predicting no change", "least_change_taken_as_resolved": "0.65 eV"}, "hole barrier": {"bar": "missed, with an error in a change of substrate of 0.80 eV, against a bar of 0.40 and 1.71 for predicting no change", "least_change_taken_as_resolved": "0.8 eV"}}, "failed": {"a barrier's change between two metals on one substrate": "an error of 0.44 eV, against a bar of 0.40 and 0.38 for predicting no change", "work of separation": "an error in a change of 1.04 J/m², against a bar of 0.45 and 0.54 for predicting no change"}}, "warnings": ["Spin–orbit coupling may close or invert SrBiO₃'s gap, which these edges don't allow for, so they may be out by a few tenths of an eV.", "Nothing tests how far the two crystals would react in time, or whether this interface could be grown. Other faces, endings or oxygen contents can give very different values."], "caution": "Some of these results are doubtful; see the notes after them.", "substrate": {"formula": "SrBiO3", "space_group": "P2_1/c", "lattice_lengths_A": [5.937, 6.121, 10.35], "face": "(10-1)", "cells_in_the_ending": 1, "outer_planes_before_relaxing": "O₂, O at 0.6 Å, Sr₂Bi₂ at 1.3 Å, O at 1.9 Å", "on_the_relaxed_bare_face": "each element's outermost atom lies at a depth of 0.0 Å for O, 0.6 Å for Sr and 0.7 Å for Bi", "hse06_gap_eV": 1.09, "r2scan_rvv10_gap_without_spin_orbit_coupling_eV": 0.68, "spin_orbit_coupling_included": true, "bare_ionisation_energy_eV": 4.86, "bare_electron_affinity_eV": 3.77}, "film": {"formula": "Mo", "space_group": "Im-3m", "lattice_lengths_A": [3.149, 3.149, 3.149], "face": "(110)", "cells_in_the_ending": 1, "outer_planes_before_relaxing": "Mo, Mo at 2.2 Å", "note": "The lattice lengths are the unstrained crystal's, and the bare levels the strained film's.", "bare_work_function_eV": 4.94}, "fit": "8 cells of Mo(110) on 1 of SrBiO₃(10-1), with [001] along [010], in 51.9 Å² and 128 atoms; the film is strained by −2.8% and −4.8% in the plane and +2.8% along its normal", "values": {"electron_barrier_eV": -0.05, "hole_barrier_eV": 1.14, "work_of_separation_J_per_m2": 3.53, "shortest_distance_across_A": 2.02, "interface_dipole_eV": 1.22}, "standard_errors": {"work_of_separation_J_per_m2": 0.04, "electron_barrier_eV": 0.22, "hole_barrier_eV": 0.22, "interface_dipole_eV": 0.21, "shortest_distance_across_A": 0.02}, "definitions": {"electron_barrier_eV": "The substrate's conduction edge less the Fermi level.", "hole_barrier_eV": "The Fermi level less the substrate's valence edge.", "work_of_separation_J_per_m2": "The energy to part the interface into two relaxed slabs, with the film still strained.", "shortest_distance_across_A": "The shortest distance between an atom of the substrate and one of the film.", "interface_dipole_eV": "How far joining raises the film's levels against the substrate's, from where a common vacuum level puts them.", "standard_errors": "Rough allowances for tied endings, a field in a slab, charge in r²SCAN's bands or a semimetal's gap on the k-mesh. They aren't statistical, and leave out the method's own error."}, "search": ["the learned potential PET-MAD, with D3's dispersion, relaxed 32 placings of 2 pairs of endings, and has a work of separation of 3.46 J/m² for this one", "SrBiO₃ ends, before relaxing and in one cell of its face, in O₂, O at 0.6 Å, Sr₂Bi₂ at 1.3 Å, O at 1.9 Å"], "other_endings": ["in the same DFT with SrBiO₃ ending in O, O at 0.6 Å, O at 1.2 Å, Sr₂Bi₂ at 1.9 Å (the cut goes through a plane of O₂, and leaves it partly filled, with O), which ranks 0.08 J/m² behind: electron barrier −0.25 eV, hole barrier 1.34 eV, dipole +1.09 eV and work of separation 3.46 J/m², with a bare ionisation energy of 5.18 eV for SrBiO₃ and Mo–O nearest across (its joined cell's furthest atom, of O, moved 2.46 Å; less sure, for charge in r²SCAN's own bands, a negative barrier, a rearranged joined cell and the start of a reaction or of mixing)", "another pair of endings ties with the first, in this ranking or in the potential's alone, so its values could have come first"], "bonding": "shortest distance across 2.02 Å (Mo–O, the film's atom first); contacts within 1.17 times their covalent radii and 0.7 Å of both atoms' shortest: Mo–O 17.3 per nm² at 2.02–2.14 Å, Mo–Bi 1.9 per nm² at 2.80 Å", "structure": {"cell_A": [[6.121, 0.0, 0.0], [0.0, 8.479, 0.0], [0.0, 0.0, 50.4]], "symbols": "O O O Sr Bi Bi Sr O O O O O O Sr Bi Bi Sr O O O O O O Sr Bi Bi Sr O O O O O O Sr Bi Bi Sr O O O O O O Sr Bi Bi Sr O O O O O O Sr Bi Bi Sr O O O O O O Sr Bi Bi Sr O O O O O O Sr Bi Bi Sr O O O Mo Mo Mo Mo Mo Mo Mo Mo Mo Mo Mo Mo Mo Mo Mo Mo Mo Mo Mo Mo Mo Mo Mo Mo Mo Mo Mo Mo Mo Mo Mo Mo Mo Mo Mo Mo Mo Mo Mo Mo Mo Mo Mo Mo Mo Mo Mo Mo", "substrate_atoms": 80, "positions_from_the_learned_potential_A": [[0.7, 8.38, 7.09], [0.89, 4.29, 7.25], [3.13, 2.19, 7.42], [5.74, 6.35, 7.94], [2.75, 4.16, 8.08], [2.61, 0.01, 7.8], [5.75, 2.08, 7.64], [3.15, 6.23, 8.16], [4.71, 3.96, 9.02], [4.91, 0.44, 9.3], [2.04, 3.9, 9.99], [1.91, 0.31, 9.82], [0.26, 6.44, 10.3], [3.41, 2.02, 10.85], [0.01, 8.47, 10.88], [6.11, 4.21, 10.9], [2.78, 6.35, 10.93], [5.94, 2.01, 11.52], [4.36, 7.99, 12.0], [4.23, 4.68, 12.15], [1.17, 8.04, 12.62], [1.3, 4.73, 12.76], [2.8, 2.22, 13.25], [5.81, 6.37, 13.79], [3.06, 4.24, 13.87], [3.06, 8.48, 13.87], [0.31, 2.11, 13.94], [3.32, 6.26, 14.48], [4.82, 3.75, 14.97], [4.95, 0.44, 15.12], [1.89, 3.8, 15.58], [1.76, 0.49, 15.73], [0.26, 6.46, 16.22], [3.37, 2.13, 16.76], [0.0, 8.48, 16.83], [0.0, 4.24, 16.83], [2.75, 6.35, 16.91], [5.87, 2.02, 17.45], [4.36, 7.99, 17.94], [4.23, 4.68, 18.08], [1.17, 8.04, 18.55], [1.3, 4.73, 18.7], [2.8, 2.22, 19.19], [5.81, 6.37, 19.73], [3.06, 4.24, 19.8], [3.06, 8.48, 19.8], [0.31, 2.11, 19.88], [3.32, 6.26, 20.42], [4.82, 3.75, 20.91], [4.95, 0.44, 21.05], [1.89, 3.8, 21.52], [1.76, 0.49, 21.66], [0.26, 6.46, 22.15], [3.37, 2.13, 22.69], [0.0, 8.48, 22.77], [0.0, 4.24, 22.77], [2.75, 6.35, 22.85], [5.87, 2.02, 23.39], [4.36, 7.99, 23.88], [4.23, 4.68, 24.02], [1.17, 8.04, 24.49], [1.15, 4.71, 24.76], [2.58, 2.17, 24.99], [5.77, 6.41, 25.63], [2.99, 4.23, 25.69], [3.02, 0.06, 25.67], [0.26, 2.21, 25.86], [3.31, 6.42, 26.28], [4.58, 4.12, 27.95], [4.88, 0.72, 27.36], [1.47, 3.86, 27.94], [1.67, 0.6, 27.56], [0.31, 6.5, 28.14], [3.2, 2.19, 28.6], [0.11, 0.04, 28.81], [6.12, 4.57, 29.22], [2.91, 6.0, 28.52], [4.31, 1.22, 30.62], [2.81, 7.32, 30.63], [2.77, 3.5, 30.67], [5.85, 7.02, 43.31], [4.32, 7.02, 41.08], [5.85, 7.02, 38.8], [4.32, 7.03, 36.52], [5.85, 7.02, 34.26], [4.37, 6.87, 31.97], [5.85, 2.78, 43.31], [4.32, 2.78, 41.08], [5.85, 2.78, 38.8], [4.32, 2.77, 36.51], [5.85, 2.76, 34.22], [4.34, 2.79, 31.94], [1.26, 0.66, 43.31], [5.85, 0.66, 41.08], [1.26, 0.66, 38.8], [5.85, 0.66, 36.52], [1.25, 0.65, 34.23], [5.87, 0.62, 31.92], [2.79, 7.02, 43.31], [1.26, 7.02, 41.08], [2.79, 7.02, 38.8], [1.26, 7.02, 36.53], [2.78, 7.04, 34.24], [1.24, 7.0, 31.99], [1.26, 4.9, 43.31], [5.85, 4.9, 41.08], [1.26, 4.9, 38.8], [5.85, 4.89, 36.53], [1.27, 4.89, 34.24], [5.87, 4.88, 32.02], [2.79, 2.78, 43.31], [1.26, 2.78, 41.08], [2.79, 2.78, 38.8], [1.26, 2.78, 36.51], [2.79, 2.77, 34.19], [1.31, 2.66, 31.94], [4.32, 0.66, 43.31], [2.79, 0.66, 41.08], [4.32, 0.66, 38.8], [2.79, 0.66, 36.52], [4.32, 0.66, 34.17], [2.78, 0.57, 31.9], [4.32, 4.9, 43.31], [2.79, 4.9, 41.08], [4.32, 4.9, 38.8], [2.79, 4.9, 36.53], [4.33, 4.9, 34.26], [2.82, 4.91, 32.1]], "relaxed_positions_A": [[0.7, 8.38, 7.09], [0.89, 4.29, 7.25], [3.13, 2.19, 7.42], [5.74, 6.35, 7.94], [2.75, 4.16, 8.08], [2.61, 0.01, 7.8], [5.75, 2.08, 7.64], [3.15, 6.23, 8.16], [4.71, 3.96, 9.02], [4.91, 0.44, 9.3], [2.04, 3.9, 9.99], [1.91, 0.31, 9.82], [0.26, 6.44, 10.3], [3.41, 2.02, 10.85], [0.01, 8.47, 10.88], [6.11, 4.21, 10.9], [2.78, 6.35, 10.93], [5.94, 2.01, 11.52], [4.36, 7.99, 12.0], [4.23, 4.68, 12.15], [1.17, 8.04, 12.62], [1.3, 4.73, 12.76], [2.8, 2.22, 13.25], [5.81, 6.37, 13.79], [3.06, 4.24, 13.87], [3.06, 8.48, 13.87], [0.31, 2.11, 13.94], [3.32, 6.26, 14.48], [4.82, 3.75, 14.97], [4.95, 0.44, 15.12], [1.89, 3.8, 15.58], [1.76, 0.49, 15.73], [0.26, 6.46, 16.22], [3.37, 2.13, 16.76], [0.0, 8.48, 16.83], [0.0, 4.24, 16.83], [2.75, 6.35, 16.91], [5.87, 2.02, 17.45], [4.36, 7.99, 17.94], [4.23, 4.68, 18.08], [1.17, 8.04, 18.55], [1.3, 4.73, 18.7], [2.8, 2.22, 19.19], [5.81, 6.37, 19.73], [3.06, 4.24, 19.8], [3.06, 8.48, 19.8], [0.31, 2.11, 19.88], [3.32, 6.26, 20.42], [4.82, 3.75, 20.91], [4.95, 0.44, 21.05], [1.89, 3.8, 21.52], [1.76, 0.49, 21.66], [0.26, 6.46, 22.15], [3.37, 2.13, 22.69], [0.0, 8.48, 22.77], [0.0, 4.24, 22.77], [2.75, 6.35, 22.85], [5.87, 2.02, 23.39], [4.36, 7.99, 23.88], [4.23, 4.68, 24.02], [1.17, 8.04, 24.49], [1.15, 4.71, 24.75], [2.58, 2.16, 24.98], [5.77, 6.42, 25.64], [2.99, 4.22, 25.69], [3.01, 0.06, 25.68], [0.25, 2.22, 25.87], [3.33, 6.42, 26.3], [4.59, 4.09, 27.92], [4.86, 0.69, 27.31], [1.47, 3.84, 27.91], [1.65, 0.61, 27.55], [0.35, 6.46, 28.11], [3.2, 2.17, 28.6], [0.09, 0.0, 28.79], [6.13, 4.54, 29.19], [2.92, 5.98, 28.54], [4.3, 1.25, 30.66], [2.8, 7.4, 30.62], [2.79, 3.49, 30.67], [5.87, 7.05, 43.37], [4.34, 7.05, 41.13], [5.87, 7.05, 38.85], [4.34, 7.06, 36.55], [5.86, 7.04, 34.29], [4.36, 6.91, 32.01], [5.87, 2.81, 43.37], [4.34, 2.81, 41.13], [5.87, 2.81, 38.85], [4.34, 2.81, 36.55], [5.88, 2.79, 34.25], [4.33, 2.82, 31.96], [1.28, 0.69, 43.37], [5.87, 0.69, 41.13], [1.28, 0.69, 38.85], [5.87, 0.7, 36.58], [1.27, 0.67, 34.26], [5.89, 0.67, 31.91], [2.81, 7.05, 43.37], [1.28, 7.05, 41.13], [2.81, 7.05, 38.85], [1.28, 7.05, 36.57], [2.8, 7.08, 34.27], [1.25, 7.01, 32.0], [1.28, 4.93, 43.37], [5.87, 4.93, 41.13], [1.28, 4.93, 38.85], [5.87, 4.94, 36.58], [1.27, 4.92, 34.25], [5.89, 4.9, 31.95], [2.81, 2.81, 43.37], [1.28, 2.81, 41.13], [2.81, 2.81, 38.85], [1.28, 2.82, 36.56], [2.81, 2.79, 34.22], [1.31, 2.71, 31.96], [4.34, 0.69, 43.37], [2.81, 0.69, 41.13], [4.34, 0.69, 38.85], [2.8, 0.7, 36.55], [4.34, 0.68, 34.2], [2.8, 0.58, 31.93], [4.34, 4.93, 43.37], [2.81, 4.93, 41.13], [4.34, 4.93, 38.85], [2.81, 4.93, 36.55], [4.34, 4.92, 34.26], [2.82, 4.93, 32.09]], "largest_force_eV_per_A": 0.065}, "notes_on_the_results": {"known_limit": "Against measurements of liquid metals on crystals with a gap, this method's works of separation did worse than predicting no change. They are those of ideal, clean faces, and can be many times the measured ones, above all on diamond, SiC and nitrides. ", "warnings": ["The Fermi level has reached r²SCAN's own conduction band, whose carriers hold it back, so the barriers are less sure. The edges are read just behind the relaxed atoms.", "A negative barrier's size isn't reliable, since the edges were corrected after the charge had settled, and the k-mesh misses the band's extremum. It means that there is little or no barrier, and that the other is about the gap.", "The joined cell has rearranged, moving an atom of O in SrBiO₃ by 2.2 Å, and another search could end elsewhere.", "The crystals have begun to react or mix, and the values include that. These atoms have lost at least half of their shortest bonds to their own crystal, and are bonded to the other: 3 O of SrBiO₃ (from Bi to Mo)."]}, "run_times": ["structure search with the learned potential PET-MAD and D3 (128 atoms): 450 s on 16 vCPUs (AMD EPYC).", "r²SCAN+rVV10 potentials and edges of a bulk crystal in our DFT code (20 atoms): 9 s on 16 vCPUs (AMD EPYC).", "HSE06 band edges of a bulk crystal in our DFT code (20 atoms): 9 s on 60 vCPUs (AMD EPYC).", "r²SCAN+rVV10 relaxation of a slab in our DFT code, 5 runs (48 to 128 atoms): 77 to 657 s each on 16 vCPUs (AMD EPYC, Intel Xeon).", "r²SCAN+rVV10 single point of a slab in our DFT code, 5 runs (48 to 128 atoms): 35 to 516 s each on 16 vCPUs (AMD EPYC, Intel Xeon)."]}